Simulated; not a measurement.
{"material": "Fddd TiGe₂(111) on I4/mmm Pr₂O₂Te(102)", "family": "metals on semiconductors and insulators", "design": {"substrate": "Pr2O2Te", "film": "TiGe2", "fit": 1}, "method": "One abrupt interface between two stoichiometric slabs in vacuum, at 0 K, with the film strained to the substrate. Indices are on the axes of each space group's standard setting. Each crystal was relaxed beforehand in r²SCAN+rVV10 in VASP. The learned potential PET-MAD ranked its faces and endings, and with D3 chose the arrangement, and but for magnetic metals and some other magnets set the film's thinning and inner displacements and each slab's far face, which DFT holds as they are. r²SCAN+rVV10 in our DFT code (PAW, 480 eV, dipole correction) relaxed up to 6 Å on each side of the interface, and the same atoms of each slab alone, for up to three pairs of endings. The values are those of the pair with the highest work of separation less the cost of its two cuts, which is the potential's less what the bare slabs gain in DFT. Band edges are those of the unstrained bulk crystals in HSE06, plus any spin–orbit shift from r²SCAN in VASP, lined up by the atoms' potentials in each slab's middle, and followed to the interface along any field there.", "check_against_measurements": {"summary": "The barriers were compared with published measurements on 249 pairs, whatever face was measured and with a pair's two barriers related by its measured gap, and were 0.45 eV off for electrons and 0.53 for holes (root mean square), with the largest misses on wide gaps. Their differences between two substrates under one metal beat predicting none, though for electrons only narrowly without the gaps of over 5 eV, but those between two metals on one substrate didn't: they were 0.44 eV off against 0.38, though 70% of those measured at 0.2 eV or more had the right sign. The works were compared with those of 62 pairs, mostly from liquid drops on ceramics or glass and then raised by 28% (the median by which the solid metals' calculated surface energies exceed their liquids' measured surface tensions), and were 0.76 J/m² too high on average, most of all on nitrides, SiC and diamond, and their differences were worse than predicting none (1.04 against 0.54 J/m²). The dipole is unchecked. Where two metals' barriers were calculated to differ by 0.65 eV or more, the measured difference was typically a third of that, so a ranking of metals is the calculation's, and may not hold in real contacts. The 25 electron barriers that were calculated at 0.6 eV or less, with 1.5 eV or more for holes, were 0.5 eV too low on average. About a fifth of the library was added after this comparison: most of its magnets, ordered alloys and semimetals, every crystal of over 24 atoms, and those with Pr, Nd or a noble gas. Eleven electron barriers with those metals, seven of them Cr's, were then 0.77 eV off, or 0.43 without Cr on BN, which was 2.2 eV too low. Three more were stopped unfinished.", "properties": {"electron barrier": {"bar": "missed, with an error in a change of substrate of 0.63 eV, against a bar of 0.40 and 1.31 for predicting no change", "least_change_taken_as_resolved": "0.65 eV"}, "hole barrier": {"bar": "missed, with an error in a change of substrate of 0.80 eV, against a bar of 0.40 and 1.71 for predicting no change", "least_change_taken_as_resolved": "0.8 eV"}}, "failed": {"a barrier's change between two metals on one substrate": "an error of 0.44 eV, against a bar of 0.40 and 0.38 for predicting no change", "work of separation": "an error in a change of 1.04 J/m², against a bar of 0.45 and 0.54 for predicting no change"}}, "known_limit": "Against measurements of liquid metals on crystals with a gap, this method's works of separation did worse than predicting no change. They are those of ideal, clean faces, and can be many times the measured ones, above all on diamond, SiC and nitrides.", "warnings": ["The 4f electrons of Pr are held in the core, as for a trivalent atom, by pslibrary's PAW files with an added f projector that was set by agreement with VASP.", "In real Pr₂O₂Te, 4f levels can lie inside this gap, which may then be narrower, and neither code has them.", "Nothing tests how far the two crystals would react in time, or whether this interface could be grown. Other faces, endings or oxygen contents can give very different values."], "substrate": {"formula": "Pr2O2Te", "space_group": "I4/mmm", "lattice_lengths_A": [4.078, 4.078, 12.969], "face": "(102)", "cells_in_the_ending": 1, "outer_planes_before_relaxing": "Pr, O₂Te at 0.6 Å, Pr at 1.3 Å, Pr at 1.7 Å", "on_the_relaxed_bare_face": "each element's outermost atom lies at a depth of 0.0 Å for Pr, 0.3 Å for O and 0.5 Å for Te", "hse06_gap_eV": 2.25, "r2scan_rvv10_gap_without_spin_orbit_coupling_eV": 2.06, "spin_orbit_coupling_included": true, "bare_ionisation_energy_eV": 3.84, "bare_electron_affinity_eV": 1.59}, "film": {"formula": "TiGe2", "space_group": "Fddd", "lattice_lengths_A": [5.016, 8.589, 8.74], "face": "(111)", "cells_in_the_ending": 1, "outer_planes_before_relaxing": "Ge, Ge at 1.0 Å, Ti at 1.3 Å, Ti at 2.3 Å", "on_the_relaxed_bare_face": "each element's outermost atom lies at a depth of 0.0 Å for Ge and 1.1 Å for Ti", "note": "The lattice lengths are the unstrained crystal's, and the bare levels the strained film's.", "bare_work_function_eV": 4.47}, "fit": "5 cells of TiGe₂(111) on 2 of Pr₂O₂Te(102), with [2-1-1] along [010], in 125.0 Å² and 200 atoms; the film is strained by +3.2% and −0.1% in the plane and −0.2% along its normal", "values": {"electron_barrier_eV": 1.35, "hole_barrier_eV": 0.9, "work_of_separation_J_per_m2": 0.64, "shortest_distance_across_A": 1.97, "interface_dipole_eV": 1.53}, "standard_errors": {}, "definitions": {"electron_barrier_eV": "The substrate's conduction edge less the Fermi level.", "hole_barrier_eV": "The Fermi level less the substrate's valence edge.", "work_of_separation_J_per_m2": "The energy to part the interface into two relaxed slabs, with the film still strained.", "shortest_distance_across_A": "The shortest distance between an atom of the substrate and one of the film.", "interface_dipole_eV": "How far joining raises the film's levels against the substrate's, from where a common vacuum level puts them."}, "search": ["the learned potential PET-MAD, with D3's dispersion, relaxed 32 placings, and has a work of separation of 0.65 J/m² for this one", "Pr₂O₂Te ends, before relaxing and in one cell of its face, in Pr, O₂Te at 0.6 Å, Pr at 1.3 Å, Pr at 1.7 Å", "TiGe₂ ends, before relaxing and in one cell of its face, in Ge, Ge at 1.0 Å, Ti at 1.3 Å, Ti at 2.3 Å", "the potential has no spin, and was given La in place of Pr"], "other_endings": [], "bonding": "shortest distance across 1.97 Å (Ge–O, the film's atom first); contacts within 1.17 times their covalent radii and 0.7 Å of both atoms' shortest: Ge–O 0.8 per nm² at 1.97 Å, Ge–Te 2.4 per nm² at 2.90–2.99 Å, Ti–Te 0.8 per nm² at 3.16 Å, Ge–Pr 5.6 per nm² at 3.17–3.63 Å, Ti–Pr 1.6 per nm² at 3.21–3.95 Å", "structure": {"cell_A": [[-8.157, 0.0, 0.0], [-4.078, -15.321, 0.0], [0.0, 0.0, 44.8]], "symbols": "Pr O O Te Pr Pr O O Te Pr Pr O O Te Pr Pr O O Te Pr Pr O O Te Pr Pr O O Te Pr Pr O O Te Pr Pr O O Te Pr Pr O O Te Pr Pr O O Te Pr Pr O O Te Pr Pr O O Te Pr Pr O O Te Pr Pr O O Te Pr Pr O O Te Pr Pr O O Te Pr Pr O O Te Pr Pr O O Te Pr Pr O O Te Pr Pr O O Te Pr Pr O O Te Pr Pr O O Te Pr Ge Ge Ti Ti Ge Ge Ge Ge Ti Ti Ge Ge Ge Ge Ti Ti Ge Ge Ge Ge Ti Ti Ge Ge Ge Ge Ti Ti Ge Ge Ge Ge Ti Ti Ge Ge Ge Ge Ti Ti Ge Ge Ge Ge Ti Ti Ge Ge Ge Ge Ti Ti Ge Ge Ge Ge Ti Ti Ge Ge Ge Ge Ti Ti Ge Ge Ge Ge Ti Ti Ge Ge Ge Ge Ti Ti Ge Ge Ge Ge Ti Ti Ge Ge Ge Ge Ti Ti Ge Ge", "substrate_atoms": 110, "positions_from_the_learned_potential_A": [[-6.12, -1.95, 6.96], [-4.08, -8.44, 7.52], [-4.08, -1.0, 7.35], [-4.08, -4.6, 7.41], [-6.12, -7.45, 8.05], [-4.08, -10.51, 8.65], [-6.12, -1.77, 9.18], [-6.12, -9.47, 9.21], [-6.12, -13.24, 9.15], [-8.16, -0.69, 9.73], [-6.12, -3.88, 10.31], [-4.08, -10.48, 10.95], [-4.08, -2.81, 10.92], [-4.08, -6.67, 10.9], [-6.12, -9.47, 11.61], [-4.08, -12.61, 12.02], [-6.12, -3.89, 12.67], [-6.12, -11.55, 12.67], [-6.12, -0.06, 12.67], [-8.16, -2.89, 13.3], [-6.12, -5.98, 13.77], [-4.08, -12.64, 14.4], [-4.08, -4.98, 14.4], [-4.08, -8.81, 14.4], [-6.12, -11.64, 15.03], [-4.08, -14.72, 15.5], [-6.12, -6.06, 16.13], [-6.12, -13.72, 16.13], [-6.12, -2.23, 16.13], [-8.16, -5.06, 16.76], [-6.12, -8.15, 17.22], [-4.08, -14.81, 17.85], [-4.08, -7.15, 17.85], [-4.08, -10.98, 17.85], [-6.12, -13.81, 18.48], [-4.08, -1.57, 18.95], [-6.12, -8.23, 19.58], [-6.12, -0.57, 19.58], [-6.12, -4.4, 19.58], [-8.16, -7.2, 20.24], [-6.12, -10.29, 20.76], [-4.06, -1.6, 21.32], [-4.09, -9.26, 21.38], [-4.1, -13.06, 21.41], [-6.11, -0.6, 21.92], [-4.08, -3.8, 22.35], [-6.09, -10.26, 23.18], [-6.12, -2.71, 22.88], [-6.14, -6.56, 23.06], [-8.16, -9.19, 23.77], [-6.16, -12.3, 24.36], [-8.12, -3.75, 24.57], [-8.15, -11.36, 24.69], [-3.67, -0.2, 25.29], [-6.18, -2.84, 25.18], [-2.04, -1.95, 6.96], [-8.15, -8.44, 7.52], [-8.16, -1.0, 7.35], [-8.16, -4.6, 7.41], [-2.04, -7.45, 8.05], [-8.16, -10.51, 8.65], [-2.04, -1.77, 9.18], [-10.2, -9.47, 9.21], [-10.2, -13.24, 9.15], [-4.08, -0.69, 9.73], [-2.04, -3.88, 10.31], [-8.16, -10.48, 10.95], [-8.16, -2.81, 10.92], [-8.16, -6.67, 10.9], [-10.2, -9.47, 11.61], [-8.16, -12.61, 12.02], [-2.04, -3.89, 12.67], [-10.2, -11.55, 12.67], [-2.04, -0.06, 12.67], [-4.08, -2.89, 13.3], [-2.04, -5.98, 13.77], [-8.16, -12.64, 14.4], [-8.16, -4.98, 14.4], [-8.16, -8.81, 14.4], [-10.2, -11.64, 15.03], [-8.16, -14.72, 15.5], [-2.04, -6.06, 16.13], [-10.2, -13.72, 16.13], [-2.04, -2.23, 16.13], [-4.08, -5.06, 16.76], [-10.2, -8.15, 17.22], [-8.16, -14.81, 17.85], [-8.16, -7.15, 17.85], [-8.16, -10.98, 17.85], [-10.2, -13.81, 18.48], [-8.16, -1.57, 18.95], [-10.2, -8.23, 19.58], [-2.04, -0.57, 19.58], [-2.04, -4.4, 19.58], [-4.08, -7.18, 20.23], [-10.21, -10.28, 20.77], [-8.16, -1.61, 21.28], [-8.17, -9.29, 21.38], [-8.16, -13.14, 21.51], [-2.02, -0.64, 21.98], [-8.16, -3.81, 22.32], [-10.24, -10.23, 23.19], [-2.04, -2.76, 22.98], [-2.05, -6.53, 23.11], [-4.11, -9.11, 23.73], [-10.19, -12.27, 24.34], [-4.15, -3.73, 24.62], [-4.08, -11.22, 24.94], [-12.01, -15.15, 24.61], [-2.05, -3.24, 25.29], [-3.29, -7.78, 37.84], [-3.14, -5.16, 37.24], [-5.49, -6.35, 36.81], [-4.77, -9.43, 35.92], [-3.11, -7.37, 35.41], [-6.38, -7.44, 34.64], [-4.76, -5.36, 34.28], [-3.94, -8.45, 33.26], [-2.26, -6.4, 32.99], [-5.5, -6.44, 32.0], [-3.81, -4.43, 31.72], [-2.93, -7.47, 30.69], [-5.4, -8.42, 30.26], [-4.62, -5.51, 29.59], [-7.05, -6.46, 29.12], [-2.24, -6.43, 28.15], [-4.5, -7.73, 27.55], [-4.49, -5.04, 27.17], [-7.37, -4.72, 37.84], [-7.22, -2.1, 37.24], [-1.41, -3.29, 36.81], [-8.85, -6.37, 35.92], [-7.19, -4.31, 35.41], [-2.3, -4.37, 34.64], [-0.69, -2.3, 34.28], [-8.02, -5.39, 33.26], [-6.34, -3.34, 32.99], [-1.44, -3.35, 32.01], [-7.93, -1.36, 31.68], [-7.03, -4.4, 30.75], [-9.49, -5.37, 30.34], [-8.74, -2.45, 29.46], [-2.99, -3.45, 29.19], [-6.35, -3.41, 28.35], [-8.58, -4.63, 27.77], [-8.34, -1.36, 27.11], [-11.45, -13.91, 37.84], [-3.14, -11.29, 37.24], [-5.49, -12.48, 36.81], [-0.69, -0.24, 35.92], [-11.26, -13.5, 35.41], [-6.38, -13.57, 34.64], [-4.76, -11.49, 34.28], [-3.94, -14.58, 33.26], [-10.42, -12.53, 32.99], [-5.54, -12.54, 32.0], [-3.81, -10.56, 31.71], [-11.1, -13.56, 30.72], [-5.41, -14.51, 30.27], [-4.66, -11.55, 29.51], [-7.04, -12.54, 29.07], [-10.5, -12.46, 28.24], [-4.47, -13.87, 27.58], [-4.36, -11.11, 26.91], [-3.29, -1.65, 37.84], [-7.22, -14.35, 37.24], [-5.49, -0.22, 36.81], [-4.77, -3.31, 35.92], [-3.11, -1.24, 35.41], [-6.38, -1.31, 34.64], [-8.84, -14.55, 34.28], [-3.94, -2.32, 33.26], [-2.26, -0.28, 32.99], [-5.54, -0.25, 32.01], [-7.91, -13.63, 31.61], [-2.92, -1.31, 30.71], [-5.4, -2.3, 30.45], [-8.78, -14.55, 29.18], [-7.06, -0.36, 29.21], [-2.32, -0.28, 28.12], [-4.58, -1.58, 27.95], [-8.37, -13.16, 26.92], [-7.37, -10.85, 37.84], [-7.22, -8.22, 37.24], [-9.57, -9.42, 36.81], [-8.85, -12.5, 35.92], [-7.19, -10.44, 35.41], [-10.46, -10.5, 34.64], [-8.84, -8.42, 34.28], [-8.02, -11.51, 33.26], [-6.34, -9.47, 32.99], [-9.59, -9.47, 32.0], [-7.87, -7.49, 31.7], [-7.03, -10.49, 30.7], [-9.49, -11.48, 30.37], [-8.73, -8.47, 29.48], [-2.95, -9.54, 29.06], [-6.28, -9.5, 28.11], [-8.68, -10.59, 27.75], [-8.37, -7.89, 27.03]], "relaxed_positions_A": [[-6.12, -1.95, 6.96], [-4.08, -8.44, 7.52], [-4.08, -1.0, 7.35], [-4.08, -4.6, 7.41], [-6.12, -7.45, 8.05], [-4.08, -10.51, 8.65], [-6.12, -1.77, 9.18], [-6.12, -9.47, 9.21], [-6.12, -13.24, 9.15], [-8.16, -0.69, 9.73], [-6.12, -3.88, 10.31], [-4.08, -10.48, 10.95], [-4.08, -2.81, 10.92], [-4.08, -6.67, 10.9], [-6.12, -9.47, 11.61], [-4.08, -12.61, 12.02], [-6.12, -3.89, 12.67], [-6.12, -11.55, 12.67], [-6.12, -0.06, 12.67], [-8.16, -2.89, 13.3], [-6.12, -5.98, 13.77], [-4.08, -12.64, 14.4], [-4.08, -4.98, 14.4], [-4.08, -8.81, 14.4], [-6.12, -11.64, 15.03], [-4.08, -14.72, 15.5], [-6.12, -6.06, 16.13], [-6.12, -13.72, 16.13], [-6.12, -2.23, 16.13], [-8.16, -5.06, 16.76], [-6.12, -8.15, 17.22], [-4.08, -14.81, 17.85], [-4.08, -7.15, 17.85], [-4.08, -10.98, 17.85], [-6.12, -13.81, 18.48], [-4.08, -1.57, 18.95], [-6.12, -8.23, 19.58], [-6.12, -0.57, 19.58], [-6.12, -4.4, 19.58], [-8.15, -7.22, 20.23], [-6.11, -10.28, 20.74], [-4.05, -1.64, 21.31], [-4.08, -9.29, 21.34], [-4.09, -13.06, 21.38], [-6.11, -0.65, 21.89], [-4.07, -3.82, 22.4], [-6.08, -10.28, 23.15], [-6.1, -2.74, 22.89], [-6.13, -6.58, 22.98], [-8.15, -9.22, 23.69], [-6.13, -12.28, 24.32], [-8.12, -3.8, 24.6], [-8.14, -11.34, 24.73], [-3.71, -0.22, 25.33], [-6.17, -2.84, 25.17], [-2.04, -1.95, 6.96], [-8.15, -8.44, 7.52], [-8.16, -1.0, 7.35], [-8.16, -4.6, 7.41], [-2.04, -7.45, 8.05], [-8.16, -10.51, 8.65], [-2.04, -1.77, 9.18], [-10.2, -9.47, 9.21], [-10.2, -13.24, 9.15], [-4.08, -0.69, 9.73], [-2.04, -3.88, 10.31], [-8.16, -10.48, 10.95], [-8.16, -2.81, 10.92], [-8.16, -6.67, 10.9], [-10.2, -9.47, 11.61], [-8.16, -12.61, 12.02], [-2.04, -3.89, 12.67], [-10.2, -11.55, 12.67], [-2.04, -0.06, 12.67], [-4.08, -2.89, 13.3], [-2.04, -5.98, 13.77], [-8.16, -12.64, 14.4], [-8.16, -4.98, 14.4], [-8.16, -8.81, 14.4], [-10.2, -11.64, 15.03], [-8.16, -14.72, 15.5], [-2.04, -6.06, 16.13], [-10.2, -13.72, 16.13], [-2.04, -2.23, 16.13], [-4.08, -5.06, 16.76], [-10.2, -8.15, 17.22], [-8.16, -14.81, 17.85], [-8.16, -7.15, 17.85], [-8.16, -10.98, 17.85], [-10.2, -13.81, 18.48], [-8.16, -1.57, 18.95], [-10.2, -8.23, 19.58], [-2.04, -0.57, 19.58], [-2.04, -4.4, 19.58], [-4.08, -7.19, 20.22], [-10.2, -10.28, 20.74], [-8.16, -1.66, 21.28], [-8.15, -9.33, 21.35], [-8.16, -13.17, 21.58], [-2.01, -0.69, 21.95], [-8.16, -3.82, 22.35], [-10.23, -10.23, 23.15], [-2.04, -2.77, 23.01], [-2.03, -6.57, 23.0], [-4.09, -9.11, 23.65], [-10.19, -12.26, 24.29], [-4.13, -3.84, 24.72], [-4.05, -11.18, 24.96], [-11.97, -15.13, 24.56], [-2.02, -3.17, 25.32], [-3.27, -7.76, 37.84], [-3.12, -5.14, 37.23], [-5.47, -6.33, 36.8], [-4.75, -9.41, 35.92], [-3.09, -7.35, 35.41], [-6.36, -7.42, 34.63], [-4.74, -5.34, 34.28], [-3.92, -8.43, 33.26], [-2.24, -6.38, 32.99], [-5.53, -6.41, 31.98], [-3.83, -4.4, 31.68], [-3.01, -7.42, 30.68], [-5.44, -8.43, 30.3], [-4.69, -5.45, 29.52], [-7.04, -6.47, 29.15], [-2.29, -6.37, 28.12], [-4.61, -7.6, 27.63], [-4.5, -4.94, 27.06], [-7.35, -4.7, 37.84], [-7.2, -2.07, 37.23], [-1.39, -3.27, 36.8], [-8.83, -6.35, 35.92], [-7.17, -4.29, 35.41], [-2.28, -4.35, 34.63], [-0.67, -2.28, 34.28], [-8.0, -5.37, 33.26], [-6.32, -3.32, 32.99], [-1.45, -3.33, 31.99], [-7.94, -1.34, 31.63], [-7.09, -4.36, 30.73], [-9.51, -5.35, 30.32], [-8.77, -2.4, 29.37], [-2.98, -3.43, 29.17], [-6.38, -3.38, 28.32], [-8.56, -4.65, 27.74], [-8.3, -1.28, 27.04], [-11.43, -13.89, 37.84], [-3.12, -11.27, 37.23], [-5.47, -12.46, 36.8], [-0.67, -0.22, 35.92], [-11.25, -13.48, 35.41], [-6.36, -13.55, 34.63], [-4.74, -11.47, 34.28], [-3.92, -14.56, 33.26], [-10.4, -12.51, 32.99], [-5.55, -12.51, 32.0], [-3.83, -10.53, 31.67], [-11.16, -13.53, 30.71], [-5.42, -14.52, 30.31], [-4.69, -11.53, 29.49], [-7.04, -12.54, 29.05], [-10.55, -12.43, 28.22], [-4.58, -13.78, 27.66], [-4.43, -11.06, 26.89], [-3.27, -1.63, 37.84], [-7.2, -14.33, 37.23], [-5.47, -0.2, 36.8], [-4.75, -3.28, 35.92], [-3.09, -1.22, 35.41], [-6.36, -1.29, 34.63], [-8.82, -14.53, 34.28], [-3.92, -2.3, 33.26], [-2.24, -0.25, 32.99], [-5.55, -0.24, 31.98], [-7.93, -13.6, 31.56], [-2.97, -1.29, 30.7], [-5.42, -2.28, 30.4], [-8.77, -14.55, 29.12], [-7.05, -0.31, 29.18], [-2.28, -0.34, 28.15], [-4.57, -1.58, 27.84], [-8.4, -13.08, 26.89], [-7.35, -10.83, 37.84], [-7.2, -8.2, 37.23], [-9.55, -9.39, 36.8], [-8.83, -12.48, 35.92], [-7.17, -10.42, 35.41], [-10.44, -10.48, 34.63], [-8.82, -8.4, 34.28], [-8.0, -11.49, 33.26], [-6.32, -9.45, 32.99], [-9.6, -9.45, 32.01], [-7.91, -7.46, 31.68], [-7.09, -10.47, 30.68], [-9.52, -11.46, 30.37], [-8.81, -8.45, 29.45], [-3.01, -9.51, 29.07], [-6.33, -9.45, 28.09], [-8.76, -10.57, 27.78], [-8.42, -7.82, 27.03]], "largest_force_eV_per_A": 0.071}, "run_times": ["structure search with the learned potential PET-MAD and D3 (200 atoms): 288 s on 16 vCPUs (AMD EPYC).", "r²SCAN+rVV10 potentials and edges of a bulk crystal in our DFT code (5 atoms): 6 s on 16 vCPUs (AMD EPYC).", "HSE06 band edges of a bulk crystal in our DFT code (5 atoms): 37 s on 16 vCPUs (Intel Xeon).", "r²SCAN+rVV10 relaxation of a slab in our DFT code, 3 runs (90 to 200 atoms): 100 to 1,696 s each on 16 vCPUs (AMD EPYC, Intel Xeon).", "r²SCAN+rVV10 single point of a slab in our DFT code (200 atoms): 221 s on 60 vCPUs (AMD EPYC).", "r²SCAN+rVV10 single point of a slab in our DFT code, 2 runs (90 to 110 atoms): 107 to 163 s each on 16 vCPUs (Intel Xeon)."]}